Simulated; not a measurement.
{"material": "I4/mcm CuAl₂(211) on Pm-3m RbCaF₃(110)", "family": "metals on semiconductors and insulators", "design": {"substrate": "RbCaF3", "film": "CuAl2", "fit": 1}, "method": "One abrupt interface between two stoichiometric slabs in vacuum, at 0 K, with the film strained to the substrate. Indices are on the axes of each space group's standard setting. Each crystal was relaxed beforehand in r²SCAN+rVV10 in VASP. The learned potential PET-MAD ranked its faces and endings, and with D3 chose the arrangement, and but for magnetic metals and some other magnets set the film's thinning and inner displacements and each slab's far face, which DFT holds as they are. r²SCAN+rVV10 in our DFT code (PAW, 480 eV, dipole correction) relaxed up to 6 Å on each side of the interface, and the same atoms of each slab alone, for up to three pairs of endings. The values are those of the pair with the highest work of separation less the cost of its two cuts, which is the potential's less what the bare slabs gain in DFT. Band edges are those of the unstrained bulk crystals in HSE06, plus any spin–orbit shift from r²SCAN in VASP, lined up by the atoms' potentials in each slab's middle, and followed to the interface along any field there.", "check_against_measurements": {"summary": "The barriers were compared with published measurements on 249 pairs, whatever face was measured and with a pair's two barriers related by its measured gap, and were 0.45 eV off for electrons and 0.53 for holes (root mean square), with the largest misses on wide gaps. Their differences between two substrates under one metal beat predicting none, though for electrons only narrowly without the gaps of over 5 eV, but those between two metals on one substrate didn't: they were 0.44 eV off against 0.38, though 70% of those measured at 0.2 eV or more had the right sign. The works were compared with those of 62 pairs, mostly from liquid drops on ceramics or glass and then raised by 28% (the median by which the solid metals' calculated surface energies exceed their liquids' measured surface tensions), and were 0.76 J/m² too high on average, most of all on nitrides, SiC and diamond, and their differences were worse than predicting none (1.04 against 0.54 J/m²). The dipole is unchecked. Where two metals' barriers were calculated to differ by 0.65 eV or more, the measured difference was typically a third of that, so a ranking of metals is the calculation's, and may not hold in real contacts. The 25 electron barriers that were calculated at 0.6 eV or less, with 1.5 eV or more for holes, were 0.5 eV too low on average. About a fifth of the library was added after this comparison: most of its magnets, ordered alloys and semimetals, every crystal of over 24 atoms, and those with Pr, Nd or a noble gas. Eleven electron barriers with those metals, seven of them Cr's, were then 0.77 eV off, or 0.43 without Cr on BN, which was 2.2 eV too low. Three more were stopped unfinished.", "properties": {"electron barrier": {"bar": "missed, with an error in a change of substrate of 0.63 eV, against a bar of 0.40 and 1.31 for predicting no change", "least_change_taken_as_resolved": "0.65 eV"}, "hole barrier": {"bar": "missed, with an error in a change of substrate of 0.80 eV, against a bar of 0.40 and 1.71 for predicting no change", "least_change_taken_as_resolved": "0.8 eV"}}, "failed": {"a barrier's change between two metals on one substrate": "an error of 0.44 eV, against a bar of 0.40 and 0.38 for predicting no change", "work of separation": "an error in a change of 1.04 J/m², against a bar of 0.45 and 0.54 for predicting no change"}}, "known_limit": "Against measurements of liquid metals on crystals with a gap, this method's works of separation did worse than predicting no change. They are those of ideal, clean faces, and can be many times the measured ones, above all on diamond, SiC and nitrides.", "warnings": ["Nothing tests how far the two crystals would react in time, or whether this interface could be grown. Other faces, endings or oxygen contents can give very different values."], "caution": "Some of these results are doubtful; see the notes after them.", "substrate": {"formula": "RbCaF3", "space_group": "Pm-3m", "lattice_lengths_A": [4.438, 4.438, 4.438], "face": "(110)", "cells_in_the_ending": 1, "outer_planes_before_relaxing": "F, RbCaF at 1.6 Å (the cut goes through a plane of F₂, and leaves it partly filled, with F)", "on_the_relaxed_bare_face": "each element's outermost atom lies at a depth of 0.0 Å for F, 1.0 Å for Ca and 1.1 Å for Rb", "hse06_gap_eV": 8.72, "r2scan_rvv10_gap_without_spin_orbit_coupling_eV": 7.38, "spin_orbit_coupling_included": true, "bare_ionisation_energy_eV": 9.56, "bare_electron_affinity_eV": 0.84}, "film": {"formula": "CuAl2", "space_group": "I4/mcm", "lattice_lengths_A": [5.99, 5.99, 4.791], "face": "(211)", "cells_in_the_ending": 1, "outer_planes_before_relaxing": "CuAl, Al₂ at 0.6 Å, CuAl at 1.1 Å, CuAl at 2.4 Å", "on_the_relaxed_bare_face": "each element's outermost atom lies at a depth of 0.0 Å for Cu and 0.4 Å for Al", "note": "The lattice lengths are the unstrained crystal's, and the bare levels the strained film's.", "bare_work_function_eV": 4.24}, "fit": "3 cells of CuAl₂(211) on 4 of RbCaF₃(110), with [01-1] along [1-11], in 111.4 Å² and 210 atoms; the film is strained by +0.8% and +0.2% in the plane and −0.4% along its normal", "values": {"electron_barrier_eV": 2.06, "hole_barrier_eV": 6.66, "work_of_separation_J_per_m2": 0.87, "shortest_distance_across_A": 1.78, "interface_dipole_eV": 1.34}, "standard_errors": {}, "definitions": {"electron_barrier_eV": "The substrate's conduction edge less the Fermi level.", "hole_barrier_eV": "The Fermi level less the substrate's valence edge.", "work_of_separation_J_per_m2": "The energy to part the interface into two relaxed slabs, with the film still strained.", "shortest_distance_across_A": "The shortest distance between an atom of the substrate and one of the film.", "interface_dipole_eV": "How far joining raises the film's levels against the substrate's, from where a common vacuum level puts them."}, "search": ["the learned potential PET-MAD, with D3's dispersion, relaxed 32 placings, and has a work of separation of 1.05 J/m² for this one", "RbCaF₃ ends, before relaxing and in one cell of its face, in F, RbCaF at 1.6 Å (the cut goes through a plane of F₂, and leaves it partly filled, with F)", "CuAl₂ ends, before relaxing and in one cell of its face, in CuAl, Al₂ at 0.6 Å, CuAl at 1.1 Å, CuAl at 2.4 Å"], "other_endings": [], "bonding": "shortest distance across 1.78 Å (Al–F, the film's atom first); contacts within 1.17 times their covalent radii and 0.7 Å of both atoms' shortest: Al–F 3.6 per nm² at 1.78–1.82 Å, Cu–Rb 3.6 per nm² at 3.28–4.03 Å, Cu–Ca 0.9 per nm² at 3.29 Å, Al–Ca 2.7 per nm² at 3.31–3.47 Å, Al–Rb 0.9 per nm² at 3.75 Å", "structure": {"cell_A": [[4.438, 6.276, 0.0], [-13.313, 6.276, 0.0], [0.0, 0.0, 43.2]], "symbols": "F Rb Ca F F F Rb Ca F F F Rb Ca F F F Rb Ca F F F Rb Ca F F F Rb Ca F F F Rb Ca F F F Rb Ca F F F Rb Ca F F F Rb Ca F F F Rb Ca F F F Rb Ca F F F Rb Ca F F F Rb Ca F F F Rb Ca F F F Rb Ca F F F Rb Ca F F F Rb Ca F F F Rb Ca F F F Rb Ca F F F Rb Ca F F F Rb Ca F F F Rb Ca F F F Rb Ca F F Cu Al Al Al Al Cu Cu Al Al Al Al Cu Cu Al Al Al Al Cu Cu Al Al Al Al Cu Cu Al Al Al Al Cu Cu Al Al Al Al Cu Cu Al Al Al Al Cu Cu Al Al Al Al Cu Cu Al Al Al Al Cu Cu Al Al Al Al Cu Cu Al Al Al Al Cu Cu Al Al Al Al Cu Cu Al Al Al Al Cu Cu Al Al Al Al Cu Cu Al Al Al Al Cu", "substrate_atoms": 120, "positions_from_the_learned_potential_A": [[-6.65, 8.25, 6.79], [-8.87, 9.38, 7.89], [-6.65, 6.37, 7.81], [-8.87, 6.0, 7.68], [-6.66, 10.83, 9.17], [-6.66, 7.57, 9.62], [-8.87, 6.25, 11.0], [-6.65, 9.4, 10.91], [-8.87, 9.45, 10.93], [-6.66, 7.84, 12.5], [-6.66, 10.98, 12.5], [-8.88, 9.41, 14.07], [-6.66, 6.28, 14.07], [-8.88, 6.28, 14.07], [-6.66, 10.98, 15.64], [-6.66, 7.84, 15.64], [-8.88, 6.28, 17.21], [-6.66, 9.41, 17.21], [-8.88, 9.41, 17.21], [-6.66, 7.84, 18.78], [-6.66, 10.98, 18.78], [-8.86, 9.41, 20.22], [-6.65, 6.27, 20.33], [-8.88, 6.35, 20.34], [-6.61, 10.89, 21.86], [-6.57, 7.7, 22.08], [-8.91, 6.14, 23.16], [-6.72, 9.4, 23.49], [-8.88, 9.13, 23.13], [-7.45, 11.26, 24.67], [-2.22, 8.25, 6.79], [-4.43, 9.38, 7.89], [-2.21, 6.37, 7.81], [-4.43, 6.0, 7.68], [-6.66, 4.56, 9.17], [-2.22, 7.57, 9.62], [-4.44, 6.25, 11.0], [-2.22, 9.4, 10.91], [-4.44, 9.45, 10.93], [-2.22, 7.84, 12.5], [-6.66, 4.71, 12.5], [-4.44, 9.41, 14.07], [-2.22, 6.28, 14.07], [-4.44, 6.28, 14.07], [-6.66, 4.71, 15.64], [-2.22, 7.84, 15.64], [-4.44, 6.28, 17.21], [-6.66, 3.14, 17.21], [-4.44, 9.41, 17.21], [-2.22, 7.84, 18.78], [-6.66, 4.71, 18.78], [-4.4, 9.42, 20.24], [-2.21, 6.28, 20.33], [-4.43, 6.21, 20.37], [-6.76, 4.6, 21.83], [-2.27, 7.9, 21.88], [-4.36, 6.39, 23.22], [-6.61, 3.14, 23.51], [-4.45, 9.41, 23.52], [-6.59, 5.3, 24.56], [-11.09, 8.25, 6.79], [0.0, 3.1, 7.89], [-11.09, 6.37, 7.81], [-8.87, 12.27, 7.68], [2.22, 4.56, 9.17], [-11.1, 7.57, 9.62], [-8.87, 12.52, 11.0], [-11.09, 9.4, 10.91], [0.0, 3.17, 10.93], [-11.09, 7.84, 12.5], [2.22, 4.71, 12.5], [0.0, 3.14, 14.07], [-11.09, 6.28, 14.07], [0.0, 0.0, 14.07], [2.22, 4.71, 15.64], [-11.09, 7.84, 15.64], [0.0, 0.0, 17.21], [2.22, 3.14, 17.21], [0.0, 3.14, 17.21], [-11.09, 7.84, 18.78], [2.22, 4.71, 18.78], [0.02, 3.17, 20.21], [-11.09, 6.26, 20.31], [-0.01, 0.05, 20.33], [2.23, 4.65, 21.86], [-11.16, 7.71, 22.04], [-0.07, 0.2, 23.13], [-11.03, 9.4, 23.46], [0.01, 3.17, 23.31], [2.66, 5.05, 24.68], [-2.22, 1.98, 6.79], [-4.43, 3.1, 7.89], [2.22, 6.37, 7.81], [0.0, 6.0, 7.68], [-2.22, 4.56, 9.17], [-2.22, 1.3, 9.62], [0.0, 6.25, 11.0], [-2.22, 3.12, 10.91], [-4.44, 3.17, 10.93], [-2.22, 1.57, 12.5], [-2.22, 4.71, 12.5], [-4.44, 3.14, 14.07], [2.22, 6.28, 14.07], [0.0, 6.28, 14.07], [-2.22, 4.71, 15.64], [-2.22, 1.57, 15.64], [0.0, 6.28, 17.21], [-2.22, 3.14, 17.21], [-4.44, 3.14, 17.21], [-2.22, 1.57, 18.78], [-2.22, 4.71, 18.78], [-4.51, 3.16, 20.26], [2.22, 6.28, 20.31], [0.0, 6.24, 20.38], [-2.17, 4.82, 22.1], [-2.25, 1.52, 22.06], [0.12, 6.16, 23.25], [-2.24, 3.18, 23.54], [-4.41, 3.18, 23.23], [-1.93, 7.29, 24.66], [1.27, 3.23, 36.41], [-8.39, 11.56, 36.03], [-0.6, 1.78, 35.83], [-9.58, 8.9, 35.95], [2.24, 5.28, 35.63], [-11.54, 7.34, 35.41], [2.14, 7.36, 34.16], [1.43, 3.12, 33.92], [-8.78, 10.07, 33.62], [0.11, 0.37, 33.5], [-10.07, 7.35, 33.26], [2.49, 5.24, 33.03], [-10.46, 9.44, 31.84], [2.13, 7.35, 31.63], [0.81, 1.75, 31.34], [0.84, 4.59, 31.24], [-9.37, 11.54, 30.9], [-10.09, 7.36, 30.75], [-0.86, 1.08, 29.52], [-10.47, 9.47, 29.3], [1.55, 5.93, 29.0], [-11.76, 6.74, 28.96], [0.23, 3.23, 28.63], [-9.36, 11.57, 28.28], [-9.0, 9.47, 27.21], [-0.5, 1.11, 26.95], [-10.99, 8.0, 26.68], [2.33, 4.74, 26.42], [-7.6, 11.45, 26.44], [0.38, 3.16, 26.12], [-3.17, 5.32, 36.41], [0.49, 7.37, 36.03], [-5.03, 3.87, 35.83], [-0.71, 4.72, 35.95], [-2.19, 7.37, 35.63], [-2.67, 3.16, 35.41], [-2.29, 9.45, 34.16], [-3.0, 5.22, 33.92], [0.1, 5.88, 33.62], [-4.33, 2.46, 33.5], [-1.2, 3.17, 33.26], [-1.95, 7.33, 33.03], [-1.58, 5.26, 31.84], [-2.31, 9.44, 31.63], [-3.63, 3.84, 31.34], [-3.6, 6.68, 31.24], [-0.49, 7.35, 30.92], [-1.2, 3.17, 30.72], [-5.31, 3.16, 29.57], [-1.55, 5.26, 29.28], [-2.9, 7.98, 29.0], [-2.92, 2.55, 29.0], [-4.2, 5.28, 28.73], [-0.54, 7.36, 28.34], [-0.03, 5.35, 27.09], [-5.24, 3.2, 27.04], [-1.98, 3.78, 26.75], [-2.15, 6.79, 26.38], [1.19, 7.53, 26.59], [-3.97, 5.08, 26.3], [-7.61, 7.41, 36.41], [-3.95, 9.47, 36.03], [-9.47, 5.96, 35.83], [-5.15, 6.81, 35.95], [-6.63, 9.46, 35.63], [-7.11, 5.25, 35.41], [-6.73, 11.54, 34.16], [-7.44, 7.31, 33.92], [-4.34, 7.98, 33.62], [-8.77, 4.55, 33.5], [-5.64, 5.26, 33.26], [-6.39, 9.43, 33.03], [-6.02, 7.35, 31.84], [-6.75, 11.53, 31.63], [-8.07, 5.93, 31.34], [-8.04, 8.77, 31.24], [-4.92, 9.45, 30.98], [-5.67, 5.26, 30.73], [-9.72, 5.29, 29.55], [-6.02, 7.33, 29.34], [-7.34, 10.18, 29.09], [-7.32, 4.63, 28.91], [-8.66, 7.42, 28.7], [-4.95, 9.4, 28.5], [-4.6, 7.24, 27.14], [-9.47, 5.27, 27.04], [-6.59, 5.72, 26.31], [-6.65, 8.61, 26.87], [-3.49, 9.38, 26.61], [-8.59, 7.34, 26.21]], "relaxed_positions_A": [[-6.65, 8.25, 6.79], [-8.87, 9.38, 7.89], [-6.65, 6.37, 7.81], [-8.87, 6.0, 7.68], [-6.66, 10.83, 9.17], [-6.66, 7.57, 9.62], [-8.87, 6.25, 11.0], [-6.65, 9.4, 10.91], [-8.87, 9.45, 10.93], [-6.66, 7.84, 12.5], [-6.66, 10.98, 12.5], [-8.88, 9.41, 14.07], [-6.66, 6.28, 14.07], [-8.88, 6.28, 14.07], [-6.66, 10.98, 15.64], [-6.66, 7.84, 15.64], [-8.88, 6.28, 17.21], [-6.66, 9.41, 17.21], [-8.88, 9.41, 17.21], [-6.66, 7.84, 18.78], [-6.66, 10.98, 18.78], [-8.86, 9.4, 20.27], [-6.65, 6.27, 20.34], [-8.88, 6.32, 20.29], [-6.66, 10.9, 21.86], [-6.57, 7.75, 22.03], [-8.89, 6.13, 23.16], [-6.74, 9.42, 23.51], [-8.88, 9.13, 23.05], [-7.5, 11.27, 24.7], [-2.22, 8.25, 6.79], [-4.43, 9.38, 7.89], [-2.21, 6.37, 7.81], [-4.43, 6.0, 7.68], [-6.66, 4.56, 9.17], [-2.22, 7.57, 9.62], [-4.44, 6.25, 11.0], [-2.22, 9.4, 10.91], [-4.44, 9.45, 10.93], [-2.22, 7.84, 12.5], [-6.66, 4.71, 12.5], [-4.44, 9.41, 14.07], [-2.22, 6.28, 14.07], [-4.44, 6.28, 14.07], [-6.66, 4.71, 15.64], [-2.22, 7.84, 15.64], [-4.44, 6.28, 17.21], [-6.66, 3.14, 17.21], [-4.44, 9.41, 17.21], [-2.22, 7.84, 18.78], [-6.66, 4.71, 18.78], [-4.4, 9.4, 20.37], [-2.21, 6.28, 20.34], [-4.43, 6.24, 20.3], [-6.74, 4.6, 21.81], [-2.24, 7.92, 21.85], [-4.35, 6.41, 23.22], [-6.6, 3.16, 23.53], [-4.46, 9.42, 23.32], [-6.54, 5.34, 24.54], [-11.09, 8.25, 6.79], [0.0, 3.1, 7.89], [-11.09, 6.37, 7.81], [-8.87, 12.27, 7.68], [2.22, 4.56, 9.17], [-11.1, 7.57, 9.62], [-8.87, 12.52, 11.0], [-11.09, 9.4, 10.91], [0.0, 3.17, 10.93], [-11.09, 7.84, 12.5], [2.22, 4.71, 12.5], [0.0, 3.14, 14.07], [-11.09, 6.28, 14.07], [0.0, 0.0, 14.07], [2.22, 4.71, 15.64], [-11.09, 7.84, 15.64], [0.0, 0.0, 17.21], [2.22, 3.14, 17.21], [0.0, 3.14, 17.21], [-11.09, 7.84, 18.78], [2.22, 4.71, 18.78], [0.03, 3.16, 20.28], [-11.1, 6.26, 20.32], [-0.01, 0.05, 20.26], [2.25, 4.63, 21.83], [-11.17, 7.73, 22.0], [-0.09, 0.19, 23.12], [-11.04, 9.39, 23.46], [-0.0, 3.15, 23.15], [2.67, 5.0, 24.68], [-2.22, 1.98, 6.79], [-4.43, 3.1, 7.89], [2.22, 6.37, 7.81], [0.0, 6.0, 7.68], [-2.22, 4.56, 9.17], [-2.22, 1.3, 9.62], [0.0, 6.25, 11.0], [-2.22, 3.12, 10.91], [-4.44, 3.17, 10.93], [-2.22, 1.57, 12.5], [-2.22, 4.71, 12.5], [-4.44, 3.14, 14.07], [2.22, 6.28, 14.07], [0.0, 6.28, 14.07], [-2.22, 4.71, 15.64], [-2.22, 1.57, 15.64], [0.0, 6.28, 17.21], [-2.22, 3.14, 17.21], [-4.44, 3.14, 17.21], [-2.22, 1.57, 18.78], [-2.22, 4.71, 18.78], [-4.52, 3.15, 20.32], [2.21, 6.28, 20.32], [0.0, 6.24, 20.3], [-2.17, 4.8, 22.05], [-2.27, 1.53, 22.01], [0.12, 6.12, 23.24], [-2.24, 3.17, 23.53], [-4.41, 3.23, 23.13], [-1.91, 7.26, 24.63], [1.28, 3.18, 36.39], [-8.37, 11.51, 36.01], [-0.58, 1.73, 35.8], [-9.57, 8.85, 35.92], [2.26, 5.23, 35.61], [-11.53, 7.3, 35.39], [2.16, 7.31, 34.13], [1.45, 3.08, 33.9], [-8.76, 10.02, 33.6], [0.12, 0.32, 33.48], [-10.06, 7.3, 33.24], [2.5, 5.2, 33.01], [-10.44, 9.4, 31.82], [2.14, 7.3, 31.6], [0.82, 1.71, 31.32], [0.85, 4.54, 31.22], [-9.36, 11.51, 30.88], [-10.09, 7.31, 30.73], [-0.83, 1.07, 29.51], [-10.44, 9.45, 29.3], [1.54, 5.94, 28.99], [-11.75, 6.71, 28.93], [0.26, 3.23, 28.63], [-9.38, 11.58, 28.23], [-8.99, 9.48, 27.21], [-0.58, 1.17, 26.98], [-11.01, 8.06, 26.69], [2.3, 4.73, 26.43], [-7.58, 11.49, 26.47], [0.36, 3.19, 26.14], [-3.16, 5.28, 36.39], [0.5, 7.33, 36.01], [-5.02, 3.82, 35.8], [-0.7, 4.67, 35.92], [-2.18, 7.33, 35.61], [-2.66, 3.11, 35.39], [-2.28, 9.4, 34.13], [-2.99, 5.17, 33.9], [0.11, 5.84, 33.6], [-4.32, 2.41, 33.48], [-1.18, 3.12, 33.24], [-1.93, 7.29, 33.01], [-1.57, 5.21, 31.82], [-2.3, 9.39, 31.6], [-3.61, 3.8, 31.32], [-3.59, 6.64, 31.22], [-0.47, 7.31, 30.89], [-1.2, 3.12, 30.72], [-5.29, 3.15, 29.54], [-1.53, 5.26, 29.28], [-2.9, 7.98, 29.0], [-2.9, 2.52, 28.96], [-4.18, 5.28, 28.71], [-0.55, 7.36, 28.31], [-0.05, 5.36, 27.09], [-5.26, 3.24, 27.05], [-2.0, 3.83, 26.77], [-2.16, 6.83, 26.37], [1.17, 7.56, 26.55], [-3.98, 5.12, 26.28], [-7.6, 7.37, 36.39], [-3.94, 9.42, 36.01], [-9.46, 5.92, 35.8], [-5.13, 6.76, 35.92], [-6.62, 9.42, 35.61], [-7.09, 5.21, 35.39], [-6.72, 11.49, 34.13], [-7.43, 7.26, 33.9], [-4.32, 7.93, 33.6], [-8.76, 4.51, 33.48], [-5.62, 5.21, 33.24], [-6.37, 9.38, 33.01], [-6.01, 7.31, 31.82], [-6.73, 11.48, 31.6], [-8.05, 5.89, 31.32], [-8.03, 8.73, 31.22], [-4.91, 9.41, 30.95], [-5.67, 5.21, 30.73], [-9.7, 5.26, 29.52], [-6.01, 7.28, 29.32], [-7.35, 10.17, 29.07], [-7.3, 4.6, 28.88], [-8.63, 7.39, 28.68], [-4.95, 9.38, 28.48], [-4.59, 7.26, 27.15], [-9.45, 5.28, 27.03], [-6.61, 5.76, 26.31], [-6.65, 8.59, 26.88], [-3.46, 9.4, 26.59], [-8.61, 7.36, 26.19]], "largest_force_eV_per_A": 0.054}, "notes_on_the_results": {"warnings": ["RbCaF₃'s bare levels, and so the dipole, are those of its partly filled plane, and may be far from a real surface's. So may the line-up, where the crystals hardly bond.", "The joined cell has rearranged, moving an atom of F in RbCaF₃ by 2.6 Å, and another search could end elsewhere."]}, "run_times": ["structure search with the learned potential PET-MAD and D3 (210 atoms): 344 s on 16 vCPUs (Intel Xeon).", "r²SCAN+rVV10 potentials and edges of a bulk crystal in our DFT code (5 atoms): 3 s on 16 vCPUs (AMD EPYC).", "HSE06 band edges of a bulk crystal in our DFT code (5 atoms): 7 s on 16 vCPUs (Intel Xeon).", "r²SCAN+rVV10 relaxation of a slab in our DFT code, 3 runs (90 to 210 atoms): 138 to 861 s each on 16 vCPUs (AMD EPYC, Intel Xeon).", "r²SCAN+rVV10 single point of a slab in our DFT code, 3 runs (90 to 210 atoms): 42 to 264 s each on 16 vCPUs (AMD EPYC)."]}